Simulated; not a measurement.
{"material": "P4₂/mnm SnO₂(100) on P4₂/nmc Zn₃P₂(100)", "family": "junctions of semiconductors and insulators", "design": {"substrate": "Zn3P2", "film": "SnO2", "fit": 1}, "method": "One abrupt interface between two stoichiometric slabs in vacuum, at 0 K, with the film strained to the substrate. Indices are on the axes of each space group's standard setting. Each crystal was relaxed beforehand in r²SCAN+rVV10 in VASP. The learned potential PET-MAD ranked its faces and endings, and with D3 chose the arrangement, and but for magnetic metals and some other magnets set the film's thinning and inner displacements and each slab's far face, which DFT holds as they are. r²SCAN+rVV10 in our DFT code (PAW, 480 eV, dipole correction) relaxed up to 6 Å on each side of the interface, and the same atoms of each slab alone, for up to three pairs of endings. The values are those of the pair with the highest work of separation less the cost of its two cuts, which is the potential's less what the bare slabs gain in DFT. Band edges are those of the unstrained bulk crystals in HSE06, plus any spin–orbit shift from r²SCAN in VASP, lined up by the atoms' potentials in each slab's middle, and followed to the interface along any field there.", "check_against_measurements": {"summary": "The valence offsets were compared with published measurements on 103 pairs, whatever face was measured, and the conduction offsets on 40, many of them derived from measured gaps. They were 0.91 and 0.93 eV off (root mean square). Half of the valence offsets were within 0.38 eV, but 19 missed by over 1 eV, and the worst by 3.9 eV. Sorted afterwards, those with a face that is said to be made neutral by a partly filled plane, or with a warning of a field, did no better than predicting no change, and those with a gap of over 6 eV were about 1.2 eV off. The work and the dipole are unchecked. About a fifth of the library was added after this comparison: most of its magnets, ordered alloys and semimetals, every crystal of over 24 atoms, and those with Pr, Nd or a noble gas.", "properties": {"valence offset": {"bar": "missed, with a mean error in a change of 0.92 eV, against a bar of 0.35 and 1.76 for predicting no change", "least_change_taken_as_resolved": "0.95 eV"}, "conduction offset": {"bar": "missed, with a mean error in a change of 0.70 eV, against a bar of 0.35 and 1.42 for predicting no change", "least_change_taken_as_resolved": "0.95 eV"}}}, "warnings": ["Only those faces of Zn₃P₂ that have small cells were tried, so it may have one of lower energy.", "Nothing tests how far the two crystals would react in time, or whether this interface could be grown. Other faces, endings or oxygen contents can give very different values."], "caution": "Some of these results are doubtful; see the notes after them.", "substrate": {"formula": "Zn3P2", "space_group": "P4_2/nmc", "lattice_lengths_A": [7.996, 7.996, 11.306], "face": "(100)", "cells_in_the_ending": 1, "outer_planes_before_relaxing": "Zn₆P₄, Zn₄P₄ at 1.9 Å, Zn₂ at 2.3 Å", "on_the_relaxed_bare_face": "each element's outermost atom lies at a depth of 0.0 Å for P and 0.6 Å for Zn", "hse06_gap_eV": 1.17, "r2scan_rvv10_gap_without_spin_orbit_coupling_eV": 0.67, "spin_orbit_coupling_included": true, "bare_ionisation_energy_eV": 5.14, "bare_electron_affinity_eV": 3.97}, "film": {"formula": "SnO2", "space_group": "P4_2/mnm", "lattice_lengths_A": [4.752, 4.752, 3.205], "face": "(100)", "cells_in_the_ending": 1, "outer_planes_before_relaxing": "O, Sn at 0.9 Å, O at 1.8 Å, O at 2.4 Å", "on_the_relaxed_bare_face": "each element's outermost atom lies at a depth of 0.0 Å for O and 1.0 Å for Sn", "note": "The lattice lengths are the unstrained crystal's, and the bare levels the strained film's.", "hse06_gap_eV": 2.85, "r2scan_rvv10_gap_without_spin_orbit_coupling_eV": 1.75, "spin_orbit_coupling_included": true, "bare_ionisation_energy_eV": 9.12, "bare_electron_affinity_eV": 6.27}, "fit": "6 cells of SnO₂(100) on 1 of Zn₃P₂(100), with [01-2] along [010], in 90.4 Å² and 264 atoms; the film is strained by +1.8% and −2.9% in the plane and +0.8% along its normal", "values": {"valence_offset_eV": -3.05, "conduction_offset_eV": -1.37, "work_of_separation_J_per_m2": 1.29, "shortest_distance_across_A": 1.7, "interface_dipole_eV": 0.94, "alignment": "a broken gap (type III), with the lower conduction edge in SnO₂ and the higher valence edge in Zn₃P₂"}, "standard_errors": {"work_of_separation_J_per_m2": 0.04, "valence_offset_eV": 0.21, "conduction_offset_eV": 0.21, "interface_dipole_eV": 0.2, "shortest_distance_across_A": 0.02}, "definitions": {"valence_offset_eV": "The film's valence edge less the substrate's.", "conduction_offset_eV": "The film's conduction edge less the substrate's.", "work_of_separation_J_per_m2": "The energy to part the interface into two relaxed slabs, with the film still strained.", "shortest_distance_across_A": "The shortest distance between an atom of the substrate and one of the film.", "interface_dipole_eV": "How far joining raises the film's levels against the substrate's, from where a common vacuum level puts them.", "standard_errors": "Rough allowances for tied endings, a field in a slab, charge in r²SCAN's bands or a semimetal's gap on the k-mesh. They aren't statistical, and leave out the method's own error."}, "search": ["the learned potential PET-MAD, with D3's dispersion, relaxed 48 placings of 3 pairs of endings, and has a work of separation of 1.23 J/m² for this one", "Zn₃P₂ ends, before relaxing and in one cell of its face, in Zn₆P₄, Zn₄P₄ at 1.9 Å, Zn₂ at 2.3 Å", "SnO₂ ends, before relaxing and in one cell of its face, in O, Sn at 0.9 Å, O at 1.8 Å, O at 2.4 Å"], "other_endings": ["in the same DFT with Zn₃P₂ ending in Zn₄P₄, Zn₂ at 0.5 Å, Zn₆P₄ at 2.3 Å, which ranks 0.09 J/m² behind: valence offset −2.92 eV, conduction offset −1.23 eV, dipole +1.01 eV and work of separation 1.21 J/m², with a bare ionisation energy of 5.20 eV for Zn₃P₂ and O–P nearest across (its joined cell's furthest atom, of O, moved 2.28 Å; less sure, for a field in a slab, charge in r²SCAN's own bands and a rearranged joined cell)", "in the same DFT with Zn₃P₂ ending in Zn₃P₂, Zn₆P₄ at 2.0 Å (the cut goes through a plane of Zn₆P₄, and leaves it partly filled, with Zn₃P₂), which ranks 0.57 J/m² behind: valence offset −2.53 eV, conduction offset −0.85 eV, dipole +1.22 eV and work of separation 0.68 J/m², with a bare ionisation energy of 5.37 eV for Zn₃P₂ and O–P nearest across (its joined cell's furthest atom, of O, moved 1.10 Å; less sure, for a field in a slab and the start of a reaction or of mixing)", "another pair of endings ties with the first, in this ranking or in the potential's alone, so its values could have come first"], "bonding": "shortest distance across 1.70 Å (O–P, the film's atom first); contacts within 1.17 times their covalent radii and 0.7 Å of both atoms' shortest: O–P 2.2 per nm² at 1.70–1.71 Å, O–Zn 6.6 per nm² at 1.89–2.18 Å, Sn–P 1.1 per nm² at 2.64 Å, Sn–Zn 1.1 per nm² at 2.66 Å", "structure": {"cell_A": [[7.996, 0.0, 0.0], [0.0, 11.306, 0.0], [0.0, 0.0, 56.0]], "symbols": "Zn Zn P P Zn Zn P P Zn Zn Zn Zn Zn Zn Zn Zn P P P P Zn Zn P P Zn Zn P P Zn Zn Zn Zn Zn Zn Zn Zn P P P P Zn Zn P P Zn Zn P P Zn Zn Zn Zn Zn Zn Zn Zn P P P P Zn Zn P P Zn Zn P P Zn Zn Zn Zn Zn Zn Zn Zn P P P P Zn Zn P P Zn Zn P P Zn Zn Zn Zn Zn Zn Zn Zn P P P P Zn Zn P P Zn Zn P P Zn Zn Zn Zn Zn Zn Zn Zn P P P P O Sn O O Sn O O Sn O O Sn O O Sn O O Sn O O Sn O O Sn O O Sn O O Sn O O Sn O O Sn O O Sn O O Sn O O Sn O O Sn O O Sn O O Sn O O Sn O O Sn O O Sn O O Sn O O Sn O O Sn O O Sn O O Sn O O Sn O O Sn O O Sn O O Sn O O Sn O O Sn O O Sn O O Sn O O Sn O O Sn O O Sn O O Sn O O Sn O O Sn O O Sn O O Sn O O Sn O O Sn O O Sn O O Sn O O Sn O O Sn O", "substrate_atoms": 120, "positions_from_the_learned_potential_A": [[0.0, 10.64, 7.23], [4.0, 9.87, 7.18], [1.84, 5.68, 6.81], [6.17, 5.69, 6.81], [0.0, 4.2, 6.96], [4.0, 1.47, 7.19], [2.18, 11.28, 6.91], [5.83, 11.28, 6.91], [0.01, 6.94, 7.47], [4.0, 6.36, 7.2], [1.82, 1.32, 8.95], [6.19, 1.32, 8.94], [5.89, 9.66, 9.04], [2.13, 9.66, 9.06], [5.78, 4.59, 8.84], [2.23, 4.6, 8.84], [4.0, 3.0, 8.9], [4.01, 8.23, 8.86], [0.01, 8.71, 8.93], [0.0, 2.76, 8.79], [4.0, 6.71, 10.69], [0.0, 7.06, 10.71], [2.07, 0.02, 10.9], [5.94, 0.01, 10.9], [4.01, 1.71, 10.86], [0.01, 3.9, 10.84], [1.91, 5.64, 10.96], [6.09, 5.64, 10.96], [4.01, 10.01, 11.23], [0.01, 10.12, 11.16], [2.26, 4.35, 12.91], [5.74, 4.35, 12.91], [6.02, 7.31, 12.91], [1.97, 7.31, 12.91], [6.26, 1.21, 12.91], [1.74, 1.21, 12.91], [0.0, 2.79, 12.91], [0.0, 8.52, 12.91], [4.0, 8.43, 12.91], [4.0, 2.77, 12.91], [0.0, 10.1, 14.65], [4.0, 10.0, 14.65], [1.97, 5.65, 14.88], [6.03, 5.65, 14.88], [0.0, 4.0, 14.88], [4.0, 1.66, 14.93], [2.03, 0.0, 14.94], [5.97, 0.0, 14.94], [0.0, 6.96, 15.17], [4.0, 6.86, 15.17], [1.74, 1.31, 16.91], [6.26, 1.31, 16.91], [5.97, 9.65, 16.91], [2.02, 9.65, 16.91], [5.74, 4.45, 16.91], [2.26, 4.45, 16.91], [4.0, 2.86, 16.91], [4.0, 8.44, 16.91], [0.0, 8.53, 16.91], [0.0, 2.88, 16.91], [4.0, 6.86, 18.64], [0.0, 6.96, 18.65], [2.03, 0.0, 18.88], [5.97, 0.0, 18.88], [4.0, 1.66, 18.88], [0.0, 4.0, 18.93], [1.97, 5.65, 18.94], [6.03, 5.65, 18.94], [4.0, 10.0, 19.17], [0.0, 10.1, 19.17], [2.26, 4.35, 20.9], [5.74, 4.35, 20.9], [6.02, 7.31, 20.9], [1.97, 7.31, 20.9], [6.26, 1.21, 20.9], [1.74, 1.21, 20.9], [0.0, 2.79, 20.9], [0.0, 8.52, 20.9], [4.0, 8.43, 20.9], [4.0, 2.77, 20.9], [0.0, 10.1, 22.64], [4.0, 10.0, 22.64], [1.97, 5.65, 22.87], [6.03, 5.65, 22.87], [0.0, 4.0, 22.88], [4.0, 1.66, 22.93], [2.03, 0.0, 22.93], [5.97, 0.0, 22.93], [0.0, 6.96, 23.16], [4.0, 6.86, 23.17], [1.78, 1.33, 24.9], [6.42, 1.25, 24.84], [5.94, 9.66, 25.06], [2.05, 9.74, 24.91], [5.68, 4.25, 24.68], [2.2, 4.43, 24.93], [3.9, 2.8, 24.92], [3.97, 8.46, 24.91], [0.01, 8.59, 24.9], [0.02, 2.91, 24.94], [3.82, 6.81, 26.53], [0.08, 6.82, 26.42], [1.9, 0.09, 26.92], [6.05, 0.04, 26.85], [4.48, 1.82, 26.91], [7.57, 3.92, 26.99], [1.91, 5.55, 27.0], [5.96, 5.64, 26.57], [3.95, 10.51, 27.5], [0.17, 9.82, 27.22], [1.75, 4.21, 28.93], [5.27, 4.89, 28.62], [6.07, 7.58, 27.85], [2.2, 7.51, 28.79], [7.2, 0.55, 28.84], [1.87, 1.65, 28.68], [7.71, 2.78, 29.01], [7.98, 8.18, 28.88], [4.26, 8.63, 28.72], [3.9, 3.03, 28.76], [2.43, 3.78, 49.19], [4.11, 4.24, 48.18], [3.4, 2.41, 47.31], [3.36, 5.29, 46.62], [1.48, 5.12, 45.75], [4.95, 3.04, 44.83], [2.29, 3.98, 44.27], [4.14, 4.19, 43.35], [3.31, 2.54, 42.4], [3.31, 5.37, 41.91], [1.48, 5.13, 40.96], [4.97, 3.01, 40.01], [2.31, 3.95, 39.51], [4.14, 4.19, 38.56], [3.31, 2.54, 37.61], [3.31, 5.37, 37.12], [1.48, 5.13, 36.17], [4.96, 3.0, 35.23], [2.27, 3.99, 34.7], [4.13, 4.2, 33.87], [3.23, 2.52, 32.86], [3.36, 5.21, 32.34], [1.58, 5.13, 31.3], [4.68, 2.49, 30.12], [2.43, 9.43, 49.19], [4.11, 9.89, 48.18], [3.4, 8.06, 47.31], [3.36, 10.95, 46.62], [1.48, 10.78, 45.75], [4.95, 8.69, 44.83], [2.29, 9.63, 44.27], [4.14, 9.84, 43.35], [3.31, 8.2, 42.4], [3.31, 11.02, 41.91], [1.48, 10.78, 40.96], [4.97, 8.66, 40.01], [2.31, 9.6, 39.51], [4.14, 9.84, 38.56], [3.31, 8.2, 37.61], [3.31, 11.02, 37.12], [1.48, 10.78, 36.17], [5.0, 8.67, 35.22], [2.29, 9.63, 34.62], [4.19, 9.73, 33.74], [3.44, 8.04, 32.83], [3.32, 10.8, 32.22], [1.38, 10.85, 31.48], [4.84, 8.57, 30.29], [5.1, 5.67, 49.19], [6.77, 6.12, 48.18], [6.07, 4.29, 47.31], [6.03, 7.18, 46.62], [4.15, 7.01, 45.75], [7.62, 4.92, 44.83], [4.96, 5.86, 44.27], [6.81, 6.07, 43.35], [5.97, 4.43, 42.4], [5.97, 7.25, 41.91], [4.14, 7.01, 40.96], [7.64, 4.89, 40.01], [4.97, 5.83, 39.51], [6.81, 6.07, 38.56], [5.97, 4.43, 37.61], [5.97, 7.25, 37.12], [4.14, 7.01, 36.17], [7.65, 4.89, 35.2], [4.99, 5.91, 34.67], [6.87, 6.1, 33.79], [5.98, 4.41, 32.92], [6.15, 7.33, 32.27], [4.4, 6.73, 31.46], [5.67, 5.29, 30.4], [5.1, 0.01, 49.19], [6.77, 0.47, 48.18], [6.07, 9.95, 47.31], [6.03, 1.52, 46.62], [4.15, 1.35, 45.75], [7.62, 10.58, 44.83], [4.96, 0.21, 44.27], [6.81, 0.42, 43.35], [5.97, 10.08, 42.4], [5.97, 1.6, 41.91], [4.14, 1.36, 40.96], [7.64, 10.54, 40.01], [4.97, 0.18, 39.51], [6.81, 0.42, 38.56], [5.97, 10.08, 37.61], [5.97, 1.6, 37.12], [4.14, 1.36, 36.17], [7.61, 10.56, 35.18], [4.89, 0.22, 34.56], [6.76, 0.42, 33.75], [5.99, 10.1, 32.66], [5.96, 1.62, 32.17], [4.05, 1.26, 31.6], [7.64, 10.85, 30.41], [7.76, 7.55, 49.19], [1.44, 8.0, 48.18], [0.74, 6.18, 47.31], [0.7, 9.06, 46.62], [6.81, 8.89, 45.75], [2.29, 6.81, 44.83], [7.62, 7.75, 44.27], [1.48, 7.95, 43.35], [0.64, 6.31, 42.4], [0.64, 9.14, 41.91], [6.81, 8.9, 40.96], [2.31, 6.78, 40.01], [7.64, 7.72, 39.51], [1.48, 7.95, 38.56], [0.64, 6.31, 37.61], [0.64, 9.14, 37.12], [6.81, 8.9, 36.17], [2.32, 6.77, 35.2], [7.68, 7.77, 34.65], [1.55, 7.92, 33.71], [0.7, 6.29, 32.75], [0.76, 9.06, 32.1], [6.86, 8.96, 31.15], [2.72, 6.71, 30.42], [7.76, 1.9, 49.19], [1.44, 2.35, 48.18], [0.74, 0.52, 47.31], [0.7, 3.41, 46.62], [6.81, 3.24, 45.75], [2.29, 1.16, 44.83], [7.62, 2.09, 44.27], [1.48, 2.3, 43.35], [0.64, 0.66, 42.4], [0.64, 3.48, 41.91], [6.81, 3.24, 40.96], [2.31, 1.12, 40.01], [7.64, 2.06, 39.51], [1.48, 2.3, 38.56], [0.64, 0.66, 37.61], [0.64, 3.48, 37.12], [6.81, 3.24, 36.17], [2.27, 1.16, 35.21], [7.54, 2.09, 34.68], [1.37, 2.38, 33.81], [0.63, 0.67, 32.89], [0.52, 3.46, 32.27], [6.65, 3.46, 31.28], [2.42, 0.83, 30.34]], "relaxed_positions_A": [[0.0, 10.64, 7.23], [4.0, 9.87, 7.18], [1.84, 5.68, 6.81], [6.17, 5.69, 6.81], [0.0, 4.2, 6.96], [4.0, 1.47, 7.19], [2.18, 11.28, 6.91], [5.83, 11.28, 6.91], [0.01, 6.94, 7.47], [4.0, 6.36, 7.2], [1.82, 1.32, 8.95], [6.19, 1.32, 8.94], [5.89, 9.66, 9.04], [2.13, 9.66, 9.06], [5.78, 4.59, 8.84], [2.23, 4.6, 8.84], [4.0, 3.0, 8.9], [4.01, 8.23, 8.86], [0.01, 8.71, 8.93], [0.0, 2.76, 8.79], [4.0, 6.71, 10.69], [0.0, 7.06, 10.71], [2.07, 0.02, 10.9], [5.94, 0.01, 10.9], [4.01, 1.71, 10.86], [0.01, 3.9, 10.84], [1.91, 5.64, 10.96], [6.09, 5.64, 10.96], [4.01, 10.01, 11.23], [0.01, 10.12, 11.16], [2.26, 4.35, 12.91], [5.74, 4.35, 12.91], [6.02, 7.31, 12.91], [1.97, 7.31, 12.91], [6.26, 1.21, 12.91], [1.74, 1.21, 12.91], [0.0, 2.79, 12.91], [0.0, 8.52, 12.91], [4.0, 8.43, 12.91], [4.0, 2.77, 12.91], [0.0, 10.1, 14.65], [4.0, 10.0, 14.65], [1.97, 5.65, 14.88], [6.03, 5.65, 14.88], [0.0, 4.0, 14.88], [4.0, 1.66, 14.93], [2.03, 0.0, 14.94], [5.97, 0.0, 14.94], [0.0, 6.96, 15.17], [4.0, 6.86, 15.17], [1.74, 1.31, 16.91], [6.26, 1.31, 16.91], [5.97, 9.65, 16.91], [2.02, 9.65, 16.91], [5.74, 4.45, 16.91], [2.26, 4.45, 16.91], [4.0, 2.86, 16.91], [4.0, 8.44, 16.91], [0.0, 8.53, 16.91], [0.0, 2.88, 16.91], [4.0, 6.86, 18.64], [0.0, 6.96, 18.65], [2.03, 0.0, 18.88], [5.97, 0.0, 18.88], [4.0, 1.66, 18.88], [0.0, 4.0, 18.93], [1.97, 5.65, 18.94], [6.03, 5.65, 18.94], [4.0, 10.0, 19.17], [0.0, 10.1, 19.17], [2.26, 4.35, 20.9], [5.74, 4.35, 20.9], [6.02, 7.31, 20.9], [1.97, 7.31, 20.9], [6.26, 1.21, 20.9], [1.74, 1.21, 20.9], [0.0, 2.79, 20.9], [0.0, 8.52, 20.9], [4.0, 8.43, 20.9], [4.0, 2.77, 20.9], [0.0, 10.1, 22.64], [4.0, 10.0, 22.64], [1.97, 5.65, 22.87], [6.03, 5.65, 22.87], [0.0, 4.0, 22.88], [4.0, 1.66, 22.93], [2.03, 0.0, 22.93], [5.97, 0.0, 22.93], [0.0, 6.96, 23.16], [4.0, 6.86, 23.17], [1.78, 1.31, 24.89], [6.43, 1.28, 24.82], [6.02, 9.56, 25.17], [2.05, 9.6, 24.96], [5.69, 4.38, 24.79], [2.17, 4.51, 25.02], [3.91, 2.9, 24.85], [4.03, 8.42, 24.94], [0.04, 8.44, 24.99], [0.06, 2.92, 24.89], [3.94, 6.76, 26.57], [0.05, 6.78, 26.69], [2.0, -0.02, 26.82], [6.15, 0.09, 26.87], [4.42, 1.77, 26.73], [7.66, 3.8, 26.97], [2.04, 5.57, 27.19], [6.01, 5.53, 26.82], [4.09, 10.47, 27.38], [0.11, 10.01, 27.36], [1.95, 4.06, 29.03], [5.37, 4.56, 28.96], [5.87, 7.23, 28.46], [2.08, 7.67, 28.96], [6.8, 0.74, 29.12], [1.92, 1.47, 28.59], [7.99, 2.71, 28.92], [7.85, 8.34, 28.95], [4.16, 8.74, 28.83], [4.13, 2.67, 28.8], [2.39, 3.85, 49.3], [4.07, 4.31, 48.28], [3.36, 2.48, 47.41], [3.32, 5.36, 46.73], [1.44, 5.19, 45.85], [4.91, 3.11, 44.94], [2.25, 4.05, 44.37], [4.1, 4.26, 43.46], [3.27, 2.61, 42.5], [3.27, 5.44, 42.02], [1.44, 5.2, 41.06], [4.93, 3.08, 40.11], [2.27, 4.02, 39.62], [4.1, 4.26, 38.67], [3.27, 2.61, 37.71], [3.27, 5.44, 37.23], [1.44, 5.2, 36.27], [4.92, 3.08, 35.34], [2.28, 4.05, 34.81], [4.13, 4.27, 33.91], [3.24, 2.58, 32.89], [3.4, 5.31, 32.37], [1.56, 5.21, 31.41], [4.87, 1.51, 29.81], [2.39, 9.51, 49.3], [4.07, 9.96, 48.28], [3.36, 8.13, 47.41], [3.32, 11.02, 46.73], [1.44, 10.85, 45.85], [4.91, 8.76, 44.94], [2.25, 9.7, 44.37], [4.1, 9.91, 43.46], [3.27, 8.27, 42.5], [3.27, 11.09, 42.02], [1.44, 10.85, 41.06], [4.93, 8.73, 40.11], [2.27, 9.67, 39.62], [4.1, 9.91, 38.67], [3.27, 8.27, 37.71], [3.27, 11.09, 37.23], [1.44, 10.85, 36.27], [4.94, 8.76, 35.37], [2.24, 9.69, 34.78], [4.13, 9.83, 33.88], [3.38, 8.14, 33.02], [3.22, 10.89, 32.4], [1.29, 10.92, 31.56], [4.69, 8.9, 30.45], [5.06, 5.74, 49.3], [6.73, 6.19, 48.28], [6.03, 4.37, 47.41], [5.99, 7.25, 46.73], [4.11, 7.08, 45.85], [7.58, 5.0, 44.94], [4.92, 5.93, 44.37], [6.77, 6.14, 43.46], [5.93, 4.5, 42.5], [5.93, 7.32, 42.02], [4.1, 7.08, 41.06], [7.6, 4.96, 40.11], [4.93, 5.91, 39.62], [6.77, 6.14, 38.67], [5.93, 4.5, 37.71], [5.93, 7.32, 37.23], [4.1, 7.08, 36.27], [7.6, 4.99, 35.34], [4.93, 5.97, 34.81], [6.8, 6.18, 33.87], [5.97, 4.51, 33.03], [6.05, 7.41, 32.35], [4.23, 7.0, 31.49], [5.28, 6.11, 30.02], [5.06, 0.08, 49.3], [6.73, 0.54, 48.28], [6.03, 10.02, 47.41], [5.99, 1.59, 46.73], [4.11, 1.43, 45.85], [7.58, 10.65, 44.94], [4.92, 0.28, 44.37], [6.77, 0.49, 43.46], [5.93, 10.15, 42.5], [5.93, 1.67, 42.02], [4.1, 1.43, 41.06], [7.6, 10.62, 40.11], [4.93, 0.25, 39.62], [6.77, 0.49, 38.67], [5.93, 10.15, 37.71], [5.93, 1.67, 37.23], [4.1, 1.43, 36.27], [7.56, 10.64, 35.34], [4.87, 0.27, 34.76], [6.72, 0.48, 33.88], [5.93, 10.14, 32.84], [5.88, 1.63, 32.37], [4.02, 1.25, 31.64], [7.48, 10.94, 30.58], [7.72, 7.62, 49.3], [1.4, 8.08, 48.28], [0.7, 6.25, 47.41], [0.66, 9.13, 46.73], [6.77, 8.96, 45.85], [2.25, 6.88, 44.94], [7.58, 7.82, 44.37], [1.44, 8.03, 43.46], [0.6, 6.38, 42.5], [0.6, 9.21, 42.02], [6.77, 8.97, 41.06], [2.27, 6.85, 40.11], [7.6, 7.79, 39.62], [1.44, 8.03, 38.67], [0.6, 6.38, 37.71], [0.6, 9.21, 37.23], [6.77, 8.97, 36.27], [2.25, 6.86, 35.33], [7.61, 7.85, 34.77], [1.47, 8.0, 33.82], [0.65, 6.33, 32.9], [0.66, 9.15, 32.26], [6.77, 9.05, 31.26], [2.39, 7.01, 30.72], [7.72, 1.97, 49.3], [1.4, 2.42, 48.28], [0.7, 0.6, 47.41], [0.66, 3.48, 46.73], [6.77, 3.31, 45.85], [2.25, 1.23, 44.94], [7.58, 2.16, 44.37], [1.44, 2.37, 43.46], [0.6, 0.73, 42.5], [0.6, 3.56, 42.02], [6.77, 3.32, 41.06], [2.27, 1.19, 40.11], [7.6, 2.14, 39.62], [1.44, 2.37, 38.67], [0.6, 0.73, 37.71], [0.6, 3.56, 37.23], [6.77, 3.32, 36.27], [2.24, 1.23, 35.34], [7.54, 2.15, 34.82], [1.38, 2.43, 33.91], [0.6, 0.72, 33.03], [0.55, 3.51, 32.43], [6.72, 3.39, 31.45], [2.32, 0.89, 30.45]], "largest_force_eV_per_A": 0.049}, "notes_on_the_results": {"warnings": ["The slab of SnO₂ carries a field, by which its levels are put 0.18 eV lower at the interface than in its middle. The values are less sure for that.", "In r²SCAN's narrower gaps the two crystals' bands overlap, so charge that passes between them may make the offsets too small.", "The joined cell has rearranged, moving an atom of O in SnO₂ by 2.6 Å, and another search could end elsewhere.", "The crystals have begun to react or mix, and the values include that. These atoms have lost at least half of their shortest bonds to their own crystal, and are bonded to the other: 1 O of SnO₂ (from Sn to P) and 1 O of SnO₂ (from Sn to Zn)."]}, "run_times": ["structure search with the learned potential PET-MAD and D3 (264 atoms): 1,055 s on 16 vCPUs (AMD EPYC).", "r²SCAN+rVV10 potentials and edges of a bulk crystal in our DFT code, 2 runs (6 to 40 atoms): 6 to 21 s each on 16 vCPUs (AMD EPYC, Intel Xeon).", "HSE06 band edges of a bulk crystal in our DFT code (40 atoms): 12 s on 60 vCPUs (AMD EPYC).", "HSE06 band edges of a bulk crystal in our DFT code (6 atoms): 5 s on 16 vCPUs (AMD EPYC).", "r²SCAN+rVV10 relaxation of a slab in our DFT code, 7 runs (120 to 264 atoms): 140 to 3,189 s each on 16 vCPUs (Intel Xeon).", "r²SCAN+rVV10 single point of a slab in our DFT code, 3 runs (264 atoms): 250 to 305 s each on 60 vCPUs (Intel Xeon).", "r²SCAN+rVV10 single point of a slab in our DFT code, 4 runs (120 to 144 atoms): 82 to 186 s each on 16 vCPUs (Intel Xeon)."]}